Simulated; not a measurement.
{"material": "I4/mmm Ba₄Sb₂O(001) on P-3m1 GeSb₄Te₇(0001)", "family": "junctions of semiconductors and insulators", "design": {"substrate": "GeSb4Te7", "film": "Ba4Sb2O", "fit": 1}, "method": "Our DFT code. r²SCAN+rVV10 with PAW at 480 eV and a dipole correction, on two stoichiometric slabs that meet at one interface, in vacuum. A metal's slab is about 12 Å thick, and another's about 18 to 22 Å, or less in the densest crystals. The learned potential PET-MAD, with D3, thins the strained film, relaxes each slab's far face, and searches the placings of a few stored endings. It moves a magnetic metal, and some other magnets, only as a whole, and those thin as a usual metal does. For up to three pairs of endings, DFT then relaxes up to 6 Å on each side of the interface, with the rest of the film rigid, and the same atoms of each slab alone. The values are those of the pair with the highest work of separation less the cost of its two cuts, which is the potential's less what the bare slabs gain in DFT. Band edges are the unstrained bulk crystals' in HSE06, plus spin–orbit shifts from r²SCAN in VASP where an element is as heavy as Cu (in a magnet, only with Se, Br, Te or I). They are lined up by the atoms' potentials in each slab's middle, and followed to the interface along any field there. Where a metal's carriers enter r²SCAN's own bands, they are read just behind the relaxed atoms. The crystals were relaxed once beforehand in VASP's r²SCAN+rVV10, and PET-MAD ranked their faces.", "check_against_measurements": {"summary": "The valence offsets were compared with published measurements on 103 pairs, whatever face was measured, and the conduction offsets on 40, many of them derived from measured gaps. They were 0.91 and 0.93 eV off (root mean square). Half of the valence offsets were within 0.38 eV, but 19 missed by over 1 eV, and the worst by 3.9 eV. Sorted afterwards, those with a face that is said to be made neutral by a partly filled plane, or with a warning of a field, did no better than predicting no change, and those with a gap of over 6 eV were about 1.2 eV off. The work and the dipole are unchecked. About a fifth of the library was added after this comparison: most of its magnets, ordered alloys and semimetals, every crystal of over 24 atoms, and those with Pr, Nd or a noble gas.", "properties": {"valence offset": {"bar": "missed, with a mean error in a change of 0.92 eV, against a bar of 0.35 and 1.76 for predicting no change", "least_change_taken_as_resolved": "0.95 eV"}, "conduction offset": {"bar": "missed, with a mean error in a change of 0.70 eV, against a bar of 0.35 and 1.42 for predicting no change", "least_change_taken_as_resolved": "0.95 eV"}}}, "known_limit": "Our DFT code often warns that a k-mesh, which is shifted off Γ, lacks the crystal's symmetry. For 107 bulk crystals with that warning, the HSE06 gaps were within 0.1 eV of VASP's. Its effect on the slabs is untested.", "no_result": "The band edges of bulk GeSb₄Te₇ couldn't be calculated, so no DFT was run on the interface. The electrons did not reach self-consistency.", "run_times": ["structure search with the learned potential PET-MAD and D3 (123 atoms): 191 s on 16 vCPUs (AMD EPYC).", "r²SCAN+rVV10 potentials and edges of a bulk crystal in our DFT code, 2 runs (7 to 12 atoms): 7 to 17 s each on 16 vCPUs (AMD EPYC).", "HSE06 band edges of a bulk crystal in our DFT code, 2 runs (7 to 12 atoms): 7 to 36 s each on 16 vCPUs (AMD EPYC)."]}